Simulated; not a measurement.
{"what": "One Ar atom of 50 eV hits chlorinated monoclinic HfO₂(-111), with 2.3 terminal Cl and 6.9 bridging Cl per nm², along the normal, as an ion from a plasma would", "aimed_at": "a point 0.1 Å from the highest Hf atom", "series": "Other records change one of the energy, the projectile, the angle, the aim and the surface.", "method": "Born–Oppenheimer dynamics on r²SCAN forces from plane-wave PAW DFT in VASP, at a cutoff of 400 eV, with the PAW files Cl_h, Hf_sv_GW, O_GW_new and Ar_GW, the Γ point, Gaussian smearing of 0.08 eV and no dipole correction. Our script moved the atoms by velocity Verlet, with a varying time step. The slab was relaxed in r²SCAN, to forces of 0.04 eV/Å, and starts at rest, with no thermal or zero-point motion. The Ar arrives as a neutral atom with 50 eV far from the surface, and stands for an ion that has been neutralised on its way in. The atoms at the slab's back are on weak springs, with friction and a mass of at least 16 daltons, so that they take up the shock as a deep solid would. Atoms over 6.5 Å to the side of the first contact have a weaker friction, which takes up what would have spread sideways, unless the projectile has touched them or they're off their sites. Spin-polarised states are tried as atoms come loose. They're also tried every 70 steps while a bond is broken. If a trial's state is lower, and the atom or group that gains the moment is loose, that gets the difference back as motion, having been pulled back by too high a state. Otherwise the difference is lost. Whatever comes clear of the slab is taken out of the cell, and its energy is corrected for the rest of its way by calculating it and the slab apart. The run ends 60 fs after the last atom had 1 eV or was on its way out, or at a limit of time or steps. It goes on for up to 510 fs after the hardest collision while a halogen, or a projectile heavier than He, is driven in and most of the energy is potential, since it may then rebound. If a bond has changed, an atom other than H is over 2 Å from its place, or the slab has gained or lost an atom, it's then relaxed with its back held, which is a sudden quench.", "surface": "The slab was cut from the bulk crystal, with 3 trilayers, of which the lowest is held. Some of the top layer's O were each exchanged for two Cl, at places that were sought with the learned potential PET-MAD and ranked in r²SCAN+rVV10. Its back has the same ending, which is held too. Its Cl are crowded, as close as about 3 Å, so taking one off also releases strain. For this impact it was repeated sideways, to 2 times the area. The cell is Hf₇₂Cl₄₈O₁₂₀, over 262 Å², and 11.3 Å thick. Here only 84 atoms count as its back, and the rest are free.", "known_errors": "This is one trajectory, and no yield or mean. The first collision changes smoothly with the aim and the energy, but what leaves and what damage stays can change wholly with a shift of a few tenths of an Å, as a real surface's vibrations would bring. The surface is undamaged, where one under a plasma is soon disordered. The electrons stay in their ground state, so an ion's neutralisation energy and any heating of the electrons are left out. Along the part of its path that lies no more than 1 Å outside the slab, Lindhard and Scharff's formula puts the projectile's loss to them at 2.7 eV (5% of its energy), which is only a rough guide for so slow an atom, and ignores the slab's gap, which should lessen it. The usual cells' sizes and frictions were tested with the learned potential NEP89 and a ZBL repulsion, on 780 impacts of Ar at 25 to 75 eV on 13 surfaces, against cells of about 800 to 1,500 atoms, which for the amorphous ones were wider but no deeper. The projectile's fate was the same in 97%, and the energy that it kept differed by a mean 0.4% of the impact's. Where either cell lost an atom off its top, both lost as many in about 70%. The counts of broken bonds differed by 28% of their mean. This sort of impact hasn't been checked against measurements.", "depths": "Depths count down from the host's top, which is the highest atom of its own elements in the slab at rest, outside any loose molecule, and are negative above that. Bonds are judged by distance.", "first_atoms_near_the_line_of_flight_in_r²SCAN": [{"atom": "Hf", "depth_Å": 0.02, "off_the_line_by_Å": 0.1, "bonded_to": "3 Cl and 4 O", "its_shortest_bond_Å": 2.02, "Bader_charge_e": 2.55}, {"atom": "O", "depth_Å": 1.53, "off_the_line_by_Å": 1.27, "bonded_to": "3 Hf", "its_shortest_bond_Å": 2.02, "Bader_charge_e": -1.3}, {"atom": "O", "depth_Å": 1.42, "off_the_line_by_Å": 1.76, "bonded_to": "4 Hf", "its_shortest_bond_Å": 2.09, "Bader_charge_e": -1.29}, {"atom": "O", "depth_Å": 3.74, "off_the_line_by_Å": 0.63, "bonded_to": "3 Hf", "its_shortest_bond_Å": 2.04, "Bader_charge_e": -1.28}], "outcome_in_r²SCAN": "The Ar is reflected, and keeps 20.12 eV (40.2% of its energy). Nothing else leaves within 473 fs. No bond is left broken or new.", "the_trajectory_in_r²SCAN": {"fs": 473, "steps": 202, "the_projectile's_greatest_depth_Å": -1.3, "its_closest_approaches_Å": {"Cl": 2.14, "Hf": 1.41, "O": 2.38}, "what_came_clear": [{"what": "Ar", "through": "the top", "clear_after_fs": 70, "kinetic_energy_far_away_eV": 20.12, "degrees_from_the_normal": 15, "turned_by_degrees": 165, "cost_of_the_rest_of_its_way_when_taken_out_eV": 0.01}], "greatest_kinetic_energy_of_one_of_the_slab's_atoms_eV": {"O": {"in_the_trajectory": 3.01, "from_a_head-on_collision_of_two_free_atoms": 40.84}, "Hf": {"in_the_trajectory": 21.4, "from_a_head-on_collision_of_two_free_atoms": 29.89}, "Cl": {"in_the_trajectory": 1.73, "from_a_head-on_collision_of_two_free_atoms": 49.82}}, "where_the_energy_is_at_the_end_eV": {"the_motion_of_all_that_left": 20.12, "the_motion_of_all_that_stayed": 8.16, "potential_energy": 9.25, "taken_up_by_friction": 13.19, "lost_by_the_total's_error": -0.73}, "some_steps": {"columns": ["fs", "the projectile's depth, Å", "its kinetic energy, eV", "its nearest atom, Å", "the slab's kinetic energy, eV", "the potential energy, eV"], "rows": [[0.8, -4.77, 50.02, "Cl 3.71", 0.0, -0.03], [5.0, -4.12, 49.96, "Cl 3.18", 0.0, 0.04], [9.2, -3.47, 49.39, "Cl 2.72", 0.0, 0.61], [13.4, -2.82, 47.19, "Cl 2.35", 0.06, 2.75], [17.8, -2.17, 42.3, "Cl 2.15", 0.49, 7.19], [22.7, -1.54, 23.77, "Hf 1.58", 2.36, 23.75], [26.0, -1.31, 2.07, "Hf 1.41", 8.94, 39.32], [33.8, -1.72, 17.36, "Hf 2.18", 25.82, 7.03], [40.7, -2.33, 19.27, "Cl 2.46", 24.54, 6.49], [47.4, -2.96, 19.92, "Cl 2.85", 22.21, 8.18], [60.6, -4.22, 20.14, "Cl 3.68", 20.11, 10.08], [67.1, -4.84, 20.14, "Cl 4.00", 17.03, 13.15], [109.3, null, null, null, 11.24, 18.14], [442.9, null, null, null, 8.43, 9.89]]}}, "the_hardest_collision": {"about": "The step with the greatest force on the projectile, before anything had left. Its potential energy counts from the slab at rest and the projectile far away, and is a single point in each method on r²SCAN's structures.", "fs": 26.0, "depth_Å": -1.31, "nearest_atom": "Hf", "distance_Å": 1.41, "r²SCAN_force_eV_per_Å": 128.6, "the_projectile's_kinetic_energy_eV": 2.07, "potential_energy_eV": {"r²SCAN": 39.32, "r²SCAN+rVV10": 39.11, "PBEsol": 37.94, "RPBE": 40.14}, "the_methods'_spread": "2.20 eV, which is 4% of the impact's energy"}, "starting_structure": {"about": "36 atoms at and beneath the first contact, relaxed in r²SCAN. All places are in Cartesian Å, with x and y from the aim, and z from the host's top. The line of flight crosses x = y = 0 at z = -0.02.", "cell": [[6.925, 11.033, 0.0], [-16.815, 11.033, 0.0], [0.0, 0.0, 25.3]], "r²SCAN_gap_on_these_k-points_eV": 3.57, "atoms": ["Cl -1.21 -3.49 2.14", "Cl -0.54 3.87 2.15", "Cl -2.01 -0.24 1.66", "Cl 1.59 -1.30 1.45", "Cl -4.03 2.37 1.45", "Cl 1.63 1.67 1.11", "O -0.90 1.83 -0.01", "O 4.72 -1.86 -0.01", "Hf -0.09 -0.03 -0.02", "Hf -0.52 -3.80 -0.15", "Hf 0.14 3.57 -0.16", "O -0.89 -1.86 -0.34", "Hf 3.38 2.22 -0.59", "Hf -2.88 -1.45 -0.59", "O 1.46 -3.41 -0.63", "O -4.14 0.25 -0.64", "O 2.12 3.94 -0.63", "Hf 2.80 -1.80 -0.75", "Hf -2.81 1.88 -0.76", "O 3.63 0.19 -1.00", "O -2.62 -3.49 -1.00", "O -1.99 3.88 -1.01", "O -1.76 0.11 -1.42", "O 1.13 -0.56 -1.53", "O 0.14 3.05 -2.29", "O -0.50 -4.32 -2.28", "O 2.88 2.09 -2.64", "O -3.38 -1.59 -2.64", "O -2.60 2.01 -2.88", "O 2.99 -1.66 -2.88", "O -0.95 -1.79 -3.35", "Hf -2.10 -0.01 -3.51", "Hf 0.97 -1.16 -3.56", "O -0.17 0.60 -3.74", "Hf 1.08 2.23 -3.89", "O 2.27 0.39 -4.43"]}, "run_times": ["r²SCAN relaxation in VASP, 2 runs (240 atoms): 2,219 to 4,920 s each on 32 vCPUs (AMD EPYC).", "single points of a free atom or molecule in VASP, in several spin states (r²SCAN) (1 atoms): 32 s on 16 vCPUs (AMD EPYC).", "a leg of a r²SCAN trajectory in VASP, 10 runs (241 atoms): 6,500 to 8,778 s each on 32 vCPUs (AMD EPYC, Intel Xeon).", "single points in VASP (r²SCAN, r²SCAN+rVV10, PBEsol, RPBE), 2 runs (240 to 241 atoms): 1,736 to 1,848 s each on 32 vCPUs (AMD EPYC).", "single points of a free atom or molecule in VASP, in several spin states (r²SCAN, r²SCAN+rVV10, PBEsol, RPBE) (1 atoms): 54 s on 16 vCPUs (AMD EPYC).", "r²SCAN relaxation in VASP, after an impact (240 atoms): 9,313 s on 32 vCPUs (AMD EPYC).", "r²SCAN single point in VASP, with Bader's charges by critic2 (240 atoms): 715 s on 32 vCPUs (AMD EPYC)."]}